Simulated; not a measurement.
{"formula": "Na3MgRu2O6", "space_group": "P-1", "property": "effective masses", "method": {"name": "r²SCAN without spin–orbit coupling or phonons, as the bare bands' conductivity masses, averaged over each edge's carriers at 300 K", "program": "The DFT code and BoltzTraP2 26.3.1"}, "notes": ["A carrier's mass is the harmonic mean over directions.", "The distance to the next band is the least at one k-point, among the states within 0.1 eV of the edge.", "The moments are held in their order, which a real crystal may have lost at 300 K. Another order, even of nearly the same energy, can halve or double a heavy mass.", "Values are capped at 50 mₑ. A heavier mass is only rough, and the interpolation's noise can make it far too light.", "The remaining notes are on the crystal's structure and ground state.", "r²SCAN can choose the wrong magnetic order, or give one to a crystal that really has none."], "caution": "Some of these results are doubtful; see the notes after them.", "values": {"electron_mass_mₑ": 7.2, "electron_masses_by_direction_mₑ": {"at 10° from [110]": 4.3, "at 16° from [1−10]": 8.3, "at 12° from the normal to the ab plane": 16}, "electron_density_of_states_mass_mₑ": 7.8, "effective_density_of_conduction_states_at_300_K_per_cm3": 5.4e+20, "distance_to_the_next_conduction_band_of_its_spin_eV": 0.31, "hole_mass_mₑ": 29, "hole_masses_by_direction_mₑ": {"along a": 15, "normal to the ac plane": 36, "at 2° from the normal to the ab plane": "over 50"}, "hole_density_of_states_mass_mₑ": 21, "effective_density_of_valence_states_at_300_K_per_cm3": 2.4e+21, "distance_to_the_next_valence_band_of_its_spin_eV": 0.11}, "structure": {"cell": {"a": 5.105, "b": 5.108, "c": 5.618, "alpha": 82.86, "beta": 72, "gamma": 63.98}, "sites": [["Na", "1a", 0, 0, 0], ["Na", "2i", 0.3443, 0.3272, 0.0013], ["Mg", "1f", 0.5, 0, 0.5], ["Ru", "2i", 0.1519, 0.6516, 0.5005], ["O", "2i", 0.0948, 0.3312, 0.7249], ["O", "2i", 0.232, 0.9903, 0.3023], ["O", "2i", 0.4248, 0.666, 0.698]], "relaxed_in": "r²SCAN", "starting_structure": "a guess, made by putting other elements into another crystal's structure, and relaxing or resizing it with learned potentials"}, "ground_state": {"method": "r²SCAN", "program": "dft", "energy_above_hull_meV_per_atom": 12, "magnetic_order": "antiferromagnetic"}, "notes_on_the_results": {"notes": ["Holes: 14.6 mₑ along a, 35.8 normal to the ac plane and 180 at 2° from the normal to the ab plane, with a harmonic mean of 29.4. Their density-of-states mass, with all bands and valleys, is 20.8 mₑ. At the edge's own wavevector, the next band of its spin lies 0.17 eV lower. Among the states within 0.1 eV of the edge, that vertical distance falls to about 0.11 eV.", "The gap of these bands, 0.27 eV, is well under HSE06's, 1.38, but HSE06 can overstate the gaps of such compounds, so either may be the nearer.", "The real crystal may be a metal, without these band edges.", "The magnetic cell is twice as large as the crystal's primitive cell. That folds the bands, so the next band can be the same one, brought from another wavevector.", "The remaining notes are on the crystal's structure and ground state.", "In r²SCAN, a gap as narrow as this crystal's is often half the real one, or less."], "on_the_method": {"known_error": "We have no test on magnets or on bands as narrow as its electrons' and holes', whose masses depend strongly on the functional, and whose real carriers often hop as small polarons."}}, "run_times": {"this_property": ["r²SCAN single point with band energies, 5 runs (24 atoms, 168 k-points, spin-polarised): from 17 s (bands at 2 k-points) to 2.1 min (bands at 290 k-points) on 16 vCPUs, summing to 6.3 min.", "BoltzTraP2, band interpolation and Boltzmann transport (24 atoms, 12 bands, 356 irreducible k-points): 5 s on 4 vCPUs (AMD EPYC).", "Together these used 1.7 vCPU-hours."]}}